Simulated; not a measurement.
{"formula": "Ba2HgO2At2", "space_group": "C2/m", "property": "band gap", "method": {"name": "HSE06, without phonons or spin–orbit coupling, but for the values that name the coupling", "program": "dft", "known_error": "We have no test against measurement on compounds of Po or At, and in our tests on 56 of Tl, Pb or Bi, HSE06 without spin–orbit coupling missed the measured gap by 0.5 eV on average, and was usually too wide."}, "notes": ["HSE06's band edges were sought on its k-mesh, at points where the ground state's bands lie at or near their edges, and where its own levels pointed to a narrower gap. So a place that symmetry doesn't fix is usually taken from those bands, and is only rough.", "The change that spin–orbit coupling makes to the gap is from HSE06 made self-consistent with it.", "In our tests on 16 gaps under 4 eV, HSE06 with the coupling was 0.2 eV narrower than measured on average, and it can be 1 eV narrower in an ionic crystal.", "Coordinates of k are in the reciprocal axes of the conventional cell.", "The remaining notes are on the crystal's structure and ground state.", "Nearly all the compounds of At from which the hull is built are copies of like elements' compounds, so a missing competing phase is likelier than usual.", "Spin–orbit coupling, left out unless a result names it, is strong in At. In our r²SCAN tests it raised four astatides' formation energies by 0.2 eV per At atom, lowered KAtF₄'s by as much, and narrowed the astatides' gaps by up to 0.9 eV."], "structure": {"cell": {"a": 12.586, "b": 4.457, "c": 8.971, "beta": 123.84}, "sites": [["Ba", "4i", 0.2028, 0, 0.7849], ["Hg", "2a", 0, 0, 0], ["O", "4i", 0.1803, 0, 0.0597], ["At", "4i", 0.4242, 0, 0.6423]], "relaxed_in": "r²SCAN+rVV10", "starting_structure": "a guess, made by putting other elements into another crystal's structure, with its cell estimated from like compounds, by learned potentials and a fit to DFT's volumes"}, "values": {"band_gap_eV": 3.48, "gap_type": "indirect", "valence_top_at": "near k = (0.99, 0.13, −0.49)", "conduction_bottom_at": "Γ", "least_direct_gap_eV": 3.8, "least_direct_gap_at": "Γ", "band_gap_with_spin_orbit_eV": 2.75, "least_direct_gap_with_spin_orbit_eV": 2.96}, "ground_state": {"method": "r²SCAN+rVV10", "program": "dft", "energy_above_hull_meV_per_atom": 0, "band_gap_eV": 2.95, "band_gap_with_spin_orbit_eV": 2.31, "magnetic_order": "none"}, "run_times": {"this_property": ["HSE06 single point with band energies, 2 runs (7 atoms): 17 s (24 k-points, bands at 1 k-point) and 27 s (60 k-points, bands at 5 k-points) on 16 vCPUs (Intel Xeon).", "HSE06+SOC single point with band energies (7 atoms, 24 k-points, bands at 1 k-point): 3.3 min on 16 vCPUs (Intel Xeon).", "Together these used 64 vCPU-minutes."]}}